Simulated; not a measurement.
{"material": "C2/m NbSb₂(20-1) on I-42d AgAlTe₂(110)", "family": "metals on semiconductors and insulators", "design": {"substrate": "AgAlTe2", "film": "NbSb2", "fit": 1}, "method": "One abrupt interface between two stoichiometric slabs in vacuum, at 0 K, with the film strained to the substrate. Indices are on the axes of each space group's standard setting. Each crystal was relaxed beforehand in r²SCAN+rVV10 in VASP. The learned potential PET-MAD ranked its faces and endings, and with D3 chose the arrangement, and but for magnetic metals and some other magnets set the film's thinning and inner displacements and each slab's far face, which DFT holds as they are. r²SCAN+rVV10 in our DFT code (PAW, 480 eV, dipole correction) relaxed up to 6 Å on each side of the interface, and the same atoms of each slab alone, for up to three pairs of endings. The values are those of the pair with the highest work of separation less the cost of its two cuts, which is the potential's less what the bare slabs gain in DFT. Band edges are those of the unstrained bulk crystals in HSE06, plus any spin–orbit shift from r²SCAN in VASP, lined up by the atoms' potentials in each slab's middle, and followed to the interface along any field there.", "check_against_measurements": {"summary": "The barriers were compared with published measurements on 249 pairs, whatever face was measured and with a pair's two barriers related by its measured gap, and were 0.45 eV off for electrons and 0.53 for holes (root mean square), with the largest misses on wide gaps. Their differences between two substrates under one metal beat predicting none, though for electrons only narrowly without the gaps of over 5 eV, but those between two metals on one substrate didn't: they were 0.44 eV off against 0.38, though 70% of those measured at 0.2 eV or more had the right sign. The works were compared with those of 62 pairs, mostly from liquid drops on ceramics or glass and then raised by 28% (the median by which the solid metals' calculated surface energies exceed their liquids' measured surface tensions), and were 0.76 J/m² too high on average, most of all on nitrides, SiC and diamond, and their differences were worse than predicting none (1.04 against 0.54 J/m²). The dipole is unchecked. Where two metals' barriers were calculated to differ by 0.65 eV or more, the measured difference was typically a third of that, so a ranking of metals is the calculation's, and may not hold in real contacts. The 25 electron barriers that were calculated at 0.6 eV or less, with 1.5 eV or more for holes, were 0.5 eV too low on average. About a fifth of the library was added after this comparison: most of its magnets, ordered alloys and semimetals, every crystal of over 24 atoms, and those with Pr, Nd or a noble gas. Eleven electron barriers with those metals, seven of them Cr's, were then 0.77 eV off, or 0.43 without Cr on BN, which was 2.2 eV too low. Three more were stopped unfinished.", "properties": {"electron barrier": {"bar": "missed, with an error in a change of substrate of 0.63 eV, against a bar of 0.40 and 1.31 for predicting no change", "least_change_taken_as_resolved": "0.65 eV"}, "hole barrier": {"bar": "missed, with an error in a change of substrate of 0.80 eV, against a bar of 0.40 and 1.71 for predicting no change", "least_change_taken_as_resolved": "0.8 eV"}}, "failed": {"a barrier's change between two metals on one substrate": "an error of 0.44 eV, against a bar of 0.40 and 0.38 for predicting no change", "work of separation": "an error in a change of 1.04 J/m², against a bar of 0.45 and 0.54 for predicting no change"}}, "known_limit": "Against measurements of liquid metals on crystals with a gap, this method's works of separation did worse than predicting no change. They are those of ideal, clean faces, and can be many times the measured ones, above all on diamond, SiC and nitrides. Our DFT code often warns that a k-mesh, which is shifted off Γ, lacks the crystal's symmetry. For 107 bulk crystals with that warning, the HSE06 gaps were within 0.1 eV of VASP's. Its effect on the slabs is untested.", "warnings": ["Nothing tests how far the two crystals would react in time, or whether this interface could be grown. Other faces, endings or oxygen contents can give very different values."], "caution": "Some of these results are doubtful; see the notes after them.", "substrate": {"formula": "AgAlTe2", "space_group": "I-42d", "lattice_lengths_A": [6.338, 6.338, 12.03], "face": "(110)", "cells_in_the_ending": 1, "outer_planes_before_relaxing": "AgAlTe₂, AgAlTe₂ at 2.3 Å", "on_the_relaxed_bare_face": "each element's outermost atom lies at a depth of 0.0 Å for Te, 1.3 Å for Al and 1.3 Å for Ag", "hse06_gap_eV": 1.96, "r2scan_rvv10_gap_without_spin_orbit_coupling_eV": 1.71, "spin_orbit_coupling_included": true, "bare_ionisation_energy_eV": 5.51, "bare_electron_affinity_eV": 3.55}, "film": {"formula": "NbSb2", "space_group": "C2/m", "lattice_lengths_A": [10.262, 3.658, 8.371], "face": "(20-1)", "cells_in_the_ending": 1, "outer_planes_before_relaxing": "Sb, Sb at 0.3 Å, Nb at 1.0 Å, Nb at 2.1 Å", "on_the_relaxed_bare_face": "each element's outermost atom lies at a depth of 0.0 Å for Sb and 0.9 Å for Nb", "note": "The lattice lengths are the unstrained crystal's, and the bare levels the strained film's.", "bare_work_function_eV": 4.82}, "fit": "2 cells of NbSb₂(20-1) on 1 of AgAlTe₂(110), with [112] along [1-11], in 53.9 Å² and 72 atoms; the film is strained by +3.3% and −2.3% in the plane and +0.0% along its normal", "values": {"electron_barrier_eV": 1.31, "hole_barrier_eV": 0.65, "work_of_separation_J_per_m2": 0.63, "shortest_distance_across_A": 2.83, "interface_dipole_eV": -0.04}, "standard_errors": {}, "definitions": {"electron_barrier_eV": "The substrate's conduction edge less the Fermi level.", "hole_barrier_eV": "The Fermi level less the substrate's valence edge.", "work_of_separation_J_per_m2": "The energy to part the interface into two relaxed slabs, with the film still strained.", "shortest_distance_across_A": "The shortest distance between an atom of the substrate and one of the film.", "interface_dipole_eV": "How far joining raises the film's levels against the substrate's, from where a common vacuum level puts them."}, "search": ["the learned potential PET-MAD, with D3's dispersion, relaxed 32 placings, and has a work of separation of 0.78 J/m² for this one", "AgAlTe₂ ends, before relaxing and in one cell of its face, in AgAlTe₂, AgAlTe₂ at 2.3 Å", "NbSb₂ ends, before relaxing and in one cell of its face, in Sb, Sb at 0.3 Å, Nb at 1.0 Å, Nb at 2.1 Å"], "other_endings": [], "bonding": "shortest distance across 2.83 Å (Nb–Al, the film's atom first); contacts within 1.17 times their covalent radii and 0.7 Å of both atoms' shortest: Nb–Al 1.9 per nm² at 2.83 Å, Sb–Ag 5.6 per nm² at 2.87–3.16 Å, Nb–Te 1.9 per nm² at 2.98 Å, Sb–Al 1.9 per nm² at 3.02 Å, Sb–Te 1.9 per nm² at 3.03 Å", "structure": {"cell_A": [[7.501, 0.0, 0.0], [-2.146, 7.187, 0.0], [0.0, 0.0, 48.0]], "symbols": "Te Ag Al Te Te Ag Al Te Te Ag Al Te Te Ag Al Te Te Ag Al Te Te Ag Al Te Te Ag Al Te Te Ag Al Te Te Ag Al Te Sb Sb Nb Nb Sb Sb Sb Sb Nb Nb Sb Sb Sb Sb Nb Nb Sb Sb Sb Sb Nb Nb Sb Sb Sb Sb Nb Nb Sb Sb Sb Sb Nb Nb Sb Sb", "substrate_atoms": 36, "positions_from_the_learned_potential_A": [[0.2, 2.84, 7.11], [7.16, 0.5, 8.38], [2.14, 3.8, 8.37], [2.62, 6.29, 7.76], [3.98, 2.7, 9.85], [-0.66, 3.46, 9.66], [3.73, 0.08, 9.94], [-0.85, 6.29, 10.08], [2.86, 6.36, 12.07], [2.68, 3.59, 12.16], [0.0, 0.0, 12.16], [0.08, 2.62, 12.26], [-0.99, 6.22, 14.31], [3.75, -0.0, 14.4], [-1.07, 3.59, 14.4], [3.94, 2.77, 14.5], [0.19, 2.77, 16.55], [0.0, 0.0, 16.65], [2.68, 3.59, 16.65], [2.76, 6.22, 16.74], [3.83, 2.62, 18.8], [-1.07, 3.59, 18.89], [3.75, -0.0, 18.89], [-0.89, 6.36, 18.98], [2.87, 6.37, 21.04], [2.74, 3.58, 21.19], [7.49, 0.01, 21.11], [0.13, 2.62, 21.17], [-0.95, 6.21, 23.22], [3.73, 0.14, 23.31], [-1.06, 3.6, 23.29], [3.97, 2.86, 23.58], [0.32, 2.7, 25.29], [-1.99, 7.0, 25.65], [2.9, 3.61, 25.93], [2.64, 6.3, 25.67], [6.01, 1.74, 40.89], [2.44, 2.77, 40.63], [-0.11, 4.04, 39.84], [4.65, 3.33, 38.72], [2.13, 4.58, 38.18], [-0.34, 2.06, 37.8], [4.82, 3.35, 35.82], [1.28, 4.42, 35.5], [-0.16, 2.09, 34.87], [3.48, 4.95, 33.71], [2.03, 2.61, 33.08], [5.99, 3.69, 32.76], [3.65, 4.98, 30.75], [1.21, 2.41, 30.43], [6.2, 3.7, 29.9], [3.36, 2.99, 28.63], [0.84, 4.26, 28.12], [5.81, 1.75, 27.87], [4.93, 5.33, 40.89], [1.37, 6.37, 40.63], [0.96, 0.44, 39.84], [3.58, 6.92, 38.72], [3.21, 0.98, 38.18], [-1.42, 5.65, 37.8], [3.75, 6.95, 35.82], [2.35, 0.83, 35.5], [-1.24, 5.68, 34.87], [4.55, 1.36, 33.71], [0.96, 6.2, 33.08], [7.06, 0.09, 32.76], [4.69, 1.39, 30.76], [0.09, 6.11, 30.41], [7.21, 0.13, 29.83], [2.3, 6.57, 28.61], [1.95, 0.63, 27.84], [4.89, 5.27, 27.78]], "relaxed_positions_A": [[0.2, 2.84, 7.11], [7.16, 0.5, 8.38], [2.14, 3.8, 8.37], [2.62, 6.29, 7.76], [3.98, 2.7, 9.85], [-0.66, 3.46, 9.66], [3.73, 0.08, 9.94], [-0.85, 6.29, 10.08], [2.86, 6.36, 12.07], [2.68, 3.59, 12.16], [0.0, 0.0, 12.16], [0.08, 2.62, 12.26], [-0.99, 6.22, 14.31], [3.75, 0.0, 14.4], [-1.07, 3.59, 14.4], [3.94, 2.77, 14.5], [0.19, 2.77, 16.55], [0.0, 0.0, 16.65], [2.68, 3.59, 16.65], [2.76, 6.22, 16.74], [3.83, 2.62, 18.8], [-1.07, 3.59, 18.89], [3.75, 0.0, 18.89], [-0.89, 6.36, 18.98], [2.9, 6.39, 21.03], [2.8, 3.6, 21.2], [7.51, 0.09, 21.1], [0.16, 2.71, 21.18], [-0.97, 6.38, 23.27], [3.79, 0.16, 23.3], [-1.01, 3.75, 23.28], [4.07, 2.89, 23.56], [0.45, 2.9, 25.26], [-2.12, 7.15, 25.74], [3.04, 3.6, 25.93], [2.63, 6.28, 25.7], [5.96, 1.58, 40.92], [2.39, 2.62, 40.66], [-0.16, 3.89, 39.87], [4.6, 3.18, 38.76], [2.08, 4.43, 38.22], [-0.39, 1.91, 37.83], [4.77, 3.2, 35.85], [1.23, 4.27, 35.53], [-0.21, 1.94, 34.91], [3.43, 4.8, 33.74], [1.98, 2.46, 33.11], [5.94, 3.54, 32.8], [3.59, 4.83, 30.76], [1.17, 2.25, 30.4], [6.12, 3.54, 29.89], [3.33, 2.83, 28.64], [0.76, 4.09, 28.04], [5.79, 1.56, 27.84], [4.88, 5.18, 40.92], [1.32, 6.22, 40.66], [0.91, 0.29, 39.87], [3.53, 6.77, 38.76], [3.16, 0.83, 38.22], [-1.47, 5.5, 37.83], [3.7, 6.8, 35.85], [2.3, 0.68, 35.53], [-1.29, 5.53, 34.91], [4.5, 1.21, 33.74], [0.91, 6.05, 33.11], [7.01, -0.06, 32.8], [4.65, 1.22, 30.75], [0.04, 5.93, 30.41], [7.17, -0.01, 29.85], [2.25, 6.4, 28.65], [1.91, 0.5, 27.83], [4.83, 5.14, 27.82]], "largest_force_eV_per_A": 0.05}, "notes_on_the_results": {"warnings": ["NbSb₂ has few states at its Fermi level, which its faces, strain or doping can therefore move, and it's calculated without spin–orbit coupling."]}, "run_times": ["structure search with the learned potential PET-MAD and D3 (72 atoms): 93 s on 16 vCPUs (Intel Xeon).", "r²SCAN+rVV10 potentials and edges of a bulk crystal in our DFT code (8 atoms): 5 s on 16 vCPUs (AMD EPYC).", "HSE06 band edges of a bulk crystal in our DFT code (8 atoms): 17 s on 16 vCPUs (AMD EPYC).", "r²SCAN+rVV10 relaxation of a slab in our DFT code, 3 runs (36 to 72 atoms): 30 to 148 s each on 16 vCPUs (AMD EPYC).", "r²SCAN+rVV10 single point of a slab in our DFT code, 3 runs (36 to 72 atoms): 83 to 298 s each on 16 vCPUs (AMD EPYC)."]}